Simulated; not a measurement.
{"material": "P4/mmm FePt(001) on F-43m CdSe(100)", "family": "metals on semiconductors and insulators", "design": {"substrate": "CdSe F-43m", "film": "FePt", "fit": 1}, "method": "One abrupt interface between two stoichiometric slabs in vacuum, at 0 K, with the film strained to the substrate. Indices are on the axes of each space group's standard setting. Each crystal was relaxed beforehand in r²SCAN+rVV10 in VASP. The learned potential PET-MAD ranked its faces and endings, and with D3 chose the arrangement, and but for magnetic metals and some other magnets set the film's thinning and inner displacements and each slab's far face, which DFT holds as they are. r²SCAN+rVV10 in our DFT code (PAW, 480 eV, dipole correction) relaxed up to 6 Å on each side of the interface, and the same atoms of each slab alone, for up to three pairs of endings. The values are those of the pair with the highest work of separation less the cost of its two cuts, which is the potential's less what the bare slabs gain in DFT. Band edges are those of the unstrained bulk crystals in HSE06, plus any spin–orbit shift from r²SCAN in VASP, lined up by the atoms' potentials in each slab's middle, and followed to the interface along any field there.", "check_against_measurements": {"summary": "The barriers were compared with published measurements on 249 pairs, whatever face was measured and with a pair's two barriers related by its measured gap, and were 0.45 eV off for electrons and 0.53 for holes (root mean square), with the largest misses on wide gaps. Their differences between two substrates under one metal beat predicting none, though for electrons only narrowly without the gaps of over 5 eV, but those between two metals on one substrate didn't: they were 0.44 eV off against 0.38, though 70% of those measured at 0.2 eV or more had the right sign. The works were compared with those of 62 pairs, mostly from liquid drops on ceramics or glass and then raised by 28% (the median by which the solid metals' calculated surface energies exceed their liquids' measured surface tensions), and were 0.76 J/m² too high on average, most of all on nitrides, SiC and diamond, and their differences were worse than predicting none (1.04 against 0.54 J/m²). The dipole is unchecked. Where two metals' barriers were calculated to differ by 0.65 eV or more, the measured difference was typically a third of that, so a ranking of metals is the calculation's, and may not hold in real contacts. The 25 electron barriers that were calculated at 0.6 eV or less, with 1.5 eV or more for holes, were 0.5 eV too low on average. About a fifth of the library was added after this comparison: most of its magnets, ordered alloys and semimetals, every crystal of over 24 atoms, and those with Pr, Nd or a noble gas. Eleven electron barriers with those metals, seven of them Cr's, were then 0.77 eV off, or 0.43 without Cr on BN, which was 2.2 eV too low. Three more were stopped unfinished.", "properties": {"electron barrier": {"bar": "missed, with an error in a change of substrate of 0.63 eV, against a bar of 0.40 and 1.31 for predicting no change", "least_change_taken_as_resolved": "0.65 eV"}, "hole barrier": {"bar": "missed, with an error in a change of substrate of 0.80 eV, against a bar of 0.40 and 1.71 for predicting no change", "least_change_taken_as_resolved": "0.8 eV"}}, "failed": {"a barrier's change between two metals on one substrate": "an error of 0.44 eV, against a bar of 0.40 and 0.38 for predicting no change", "work of separation": "an error in a change of 1.04 J/m², against a bar of 0.45 and 0.54 for predicting no change"}}, "known_limit": "Against measurements of liquid metals on crystals with a gap, this method's works of separation did worse than predicting no change. They are those of ideal, clean faces, and can be many times the measured ones, above all on diamond, SiC and nitrides. Our DFT code often warns that a k-mesh, which is shifted off Γ, lacks the crystal's symmetry. For 107 bulk crystals with that warning, the HSE06 gaps were within 0.1 eV of VASP's. Its effect on the slabs is untested.", "warnings": ["Nothing tests how far the two crystals would react in time, or whether this interface could be grown. Other faces, endings or oxygen contents can give very different values."], "caution": "Some of these results are doubtful; see the notes after them.", "substrate": {"formula": "CdSe", "space_group": "F-43m", "lattice_lengths_A": [6.111, 6.111, 6.111], "face": "(100)", "cells_in_the_ending": 2, "outer_planes_before_relaxing": "Se, Cd₂ at 1.5 Å", "on_the_relaxed_bare_face": "each element's outermost atom lies at a depth of 0.0 Å for Se and 1.9 Å for Cd", "hse06_gap_eV": 1.39, "r2scan_rvv10_gap_without_spin_orbit_coupling_eV": 1.01, "spin_orbit_coupling_included": true, "bare_ionisation_energy_eV": 7.13, "bare_electron_affinity_eV": 5.74}, "film": {"formula": "FePt", "space_group": "P4/mmm", "lattice_lengths_A": [2.727, 2.727, 3.709], "face": "(001)", "cells_in_the_ending": 1, "outer_planes_before_relaxing": "Fe, Pt at 1.9 Å", "on_the_relaxed_bare_face": "each element's outermost atom lies at a depth of 0.0 Å for Fe and 1.8 Å for Pt", "note": "The lattice lengths are the unstrained crystal's, and the bare levels the strained film's.", "bare_work_function_eV": 4.53}, "fit": "5 cells of FePt(001) on 2 of CdSe(100), with [2-10] along [001], in 37.3 Å² and 72 atoms; the film is strained by +0.2% and +0.2% in the plane and −0.2% along its normal", "values": {"electron_barrier_eV": 0.43, "hole_barrier_eV": 0.96, "work_of_separation_J_per_m2": 2.31, "shortest_distance_across_A": 2.51, "interface_dipole_eV": -1.63}, "standard_errors": {}, "definitions": {"electron_barrier_eV": "The substrate's conduction edge less the Fermi level.", "hole_barrier_eV": "The Fermi level less the substrate's valence edge.", "work_of_separation_J_per_m2": "The energy to part the interface into two relaxed slabs, with the film still strained.", "shortest_distance_across_A": "The shortest distance between an atom of the substrate and one of the film.", "interface_dipole_eV": "How far joining raises the film's levels against the substrate's, from where a common vacuum level puts them."}, "search": ["the learned potential PET-MAD, with D3's dispersion, relaxed 32 placings of 4 pairs of endings, and has a work of separation of 2.92 J/m² for this one", "CdSe(100) is made neutral by a partly filled outer plane, and ends, before relaxing and in 2 cells of its face, in Se, Cd₂ at 1.5 Å", "FePt ends, before relaxing and in one cell of its face, in Fe, Pt at 1.9 Å", "the potential has no spin, and was given Cr in place of Fe", "in the search, ferromagnetic FePt kept its bulk's structure throughout"], "other_endings": ["in the same DFT with CdSe ending in Cd, Se₂ at 1.5 Å, which ranks 0.18 J/m² behind: electron barrier −0.43 eV, hole barrier 1.82 eV, dipole +0.52 eV and work of separation 1.85 J/m², with a bare ionisation energy of 5.83 eV for CdSe and Fe–Se nearest across (its joined cell's furthest atom, of Cd, moved 2.18 Å; less sure, for charge in r²SCAN's own bands, a negative barrier, a rearranged joined cell and a rearranged bare slab)"], "bonding": "shortest distance across 2.51 Å (Fe–Se, the film's atom first); contacts within 1.17 times their covalent radii and 0.7 Å of both atoms' shortest: Fe–Se 10.7 per nm² at 2.51–2.53 Å, Fe–Cd 13.4 per nm² at 2.74–3.21 Å", "structure": {"cell_A": [[4.321, 4.321, 0.0], [-4.321, 4.321, 0.0], [0.0, 0.0, 51.84]], "symbols": "Se Cd Cd Se Se Cd Cd Se Se Cd Cd Se Se Cd Cd Se Se Cd Cd Se Se Cd Cd Se Se Cd Cd Se Se Cd Cd Se Pt Fe Pt Fe Pt Fe Pt Fe Pt Fe Pt Fe Pt Fe Pt Fe Pt Fe Pt Fe Pt Fe Pt Fe Pt Fe Pt Fe Pt Fe Pt Fe Pt Fe Pt Fe Pt Fe Pt Fe", "substrate_atoms": 32, "positions_from_the_learned_potential_A": [[2.14, 4.31, 6.74], [2.16, 2.68, 8.62], [2.16, 5.97, 8.61], [-0.01, 2.16, 10.07], [-0.0, 6.48, 10.07], [-4.3, 4.32, 11.61], [-0.02, 4.33, 11.62], [2.16, 4.32, 13.13], [-2.16, 4.32, 13.13], [2.16, 2.16, 14.66], [-2.16, 2.16, 14.66], [-0.0, 2.16, 16.19], [0.0, 6.48, 16.19], [-4.32, 4.32, 17.72], [0.0, 4.32, 17.72], [2.16, 4.32, 19.25], [-2.16, 4.32, 19.25], [-2.16, 6.48, 20.77], [-2.16, 2.16, 20.77], [0.0, 2.16, 22.3], [0.0, 6.48, 22.3], [-4.32, 4.32, 23.83], [0.0, 4.32, 23.83], [2.16, 4.32, 25.36], [-2.16, 4.32, 25.36], [-1.92, 6.45, 26.88], [1.94, 6.51, 26.88], [0.0, 2.18, 28.07], [0.01, 6.49, 28.65], [3.6, 4.83, 29.93], [0.7, 3.91, 29.89], [-2.18, 4.34, 30.6], [-2.18, 4.34, 45.1], [1.28, 1.74, 43.25], [-2.18, 4.34, 41.4], [1.28, 1.74, 39.55], [-2.18, 4.34, 37.7], [1.28, 1.74, 35.85], [-2.18, 4.34, 34.0], [1.28, 1.74, 32.15], [0.42, 3.47, 45.1], [-0.45, 5.2, 43.25], [0.42, 3.47, 41.4], [-0.45, 5.2, 39.55], [0.42, 3.47, 37.7], [-0.45, 5.2, 35.85], [0.42, 3.47, 34.0], [-0.45, 5.2, 32.15], [1.28, 6.07, 45.1], [0.42, 7.79, 43.25], [1.28, 6.07, 41.4], [0.42, 7.79, 39.55], [1.28, 6.07, 37.7], [0.42, 7.79, 35.85], [1.28, 6.07, 34.0], [0.42, 7.79, 32.15], [-0.45, 0.88, 45.1], [-1.31, 2.61, 43.25], [-0.45, 0.88, 41.4], [-1.31, 2.61, 39.55], [-0.45, 0.88, 37.7], [-1.31, 2.61, 35.85], [-0.45, 0.88, 34.0], [-1.31, 2.61, 32.15], [-1.31, 6.93, 45.1], [2.15, 4.34, 43.25], [-1.31, 6.93, 41.4], [2.15, 4.34, 39.55], [-1.31, 6.93, 37.7], [2.15, 4.34, 35.85], [-1.31, 6.93, 34.0], [2.15, 4.34, 32.15]], "relaxed_positions_A": [[2.14, 4.31, 6.74], [2.16, 2.68, 8.62], [2.16, 5.97, 8.61], [-0.01, 2.16, 10.07], [-0.0, 6.48, 10.07], [-4.3, 4.32, 11.61], [-0.02, 4.33, 11.62], [2.16, 4.32, 13.13], [-2.16, 4.32, 13.13], [2.16, 2.16, 14.66], [-2.16, 2.16, 14.66], [0.0, 2.16, 16.19], [0.0, 6.48, 16.19], [-4.32, 4.32, 17.72], [0.0, 4.32, 17.72], [2.16, 4.32, 19.25], [-2.16, 4.32, 19.25], [-2.16, 6.48, 20.77], [-2.16, 2.16, 20.77], [0.0, 2.16, 22.3], [0.0, 6.48, 22.3], [-4.32, 4.32, 23.83], [0.0, 4.32, 23.83], [2.16, 4.32, 25.36], [-2.16, 4.32, 25.36], [-2.02, 6.44, 26.87], [2.02, 6.52, 26.87], [-0.0, 2.17, 28.21], [-0.0, 6.49, 28.56], [3.62, 4.57, 29.87], [0.7, 4.1, 29.86], [-2.16, 4.32, 30.65], [-2.17, 4.32, 45.1], [1.29, 1.73, 43.25], [-2.17, 4.32, 41.4], [1.29, 1.73, 39.55], [-2.17, 4.32, 37.7], [1.28, 1.74, 35.85], [-2.17, 4.32, 34.07], [1.27, 1.84, 32.11], [0.43, 3.45, 45.1], [-0.44, 5.18, 43.25], [0.43, 3.45, 41.4], [-0.44, 5.18, 39.55], [0.43, 3.45, 37.7], [-0.42, 5.19, 35.85], [0.42, 3.45, 33.97], [-0.38, 5.21, 32.2], [1.29, 6.05, 45.1], [0.43, 7.78, 43.25], [1.29, 6.05, 41.4], [0.43, 7.78, 39.55], [1.29, 6.05, 37.7], [0.4, 7.77, 35.85], [1.3, 6.05, 33.98], [0.36, 7.74, 32.19], [-0.44, 0.86, 45.1], [-1.3, 2.59, 43.25], [-0.44, 0.86, 41.4], [-1.3, 2.59, 39.55], [-0.44, 0.86, 37.7], [-1.29, 2.57, 35.85], [-0.43, 0.86, 33.96], [-1.28, 2.48, 32.11], [-1.3, 6.91, 45.1], [2.15, 4.32, 43.25], [-1.3, 6.91, 41.4], [2.15, 4.32, 39.55], [-1.3, 6.91, 37.7], [2.15, 4.32, 35.84], [-1.31, 6.9, 33.98], [2.15, 4.32, 32.17]], "largest_force_eV_per_A": 0.067}, "notes_on_the_results": {"warnings": ["CdSe's bare levels, and so the dipole, are those of its partly filled plane, and may be far from a real surface's. So may the line-up, where the crystals hardly bond."]}, "run_times": ["structure search with the learned potential PET-MAD and D3 (72 atoms): 130 s on 16 vCPUs (Intel Xeon).", "r²SCAN+rVV10 potentials and edges of a bulk crystal in our DFT code (2 atoms): 6 s on 16 vCPUs (Intel Xeon).", "HSE06 band edges of a bulk crystal in our DFT code (2 atoms): 11 s on 16 vCPUs (Intel Xeon).", "r²SCAN+rVV10 relaxation of a slab in our DFT code, 5 runs (32 to 72 atoms): 36 to 3,017 s each on 16 vCPUs (Intel Xeon).", "r²SCAN+rVV10 single point of a slab in our DFT code, 2 runs (72 atoms): 237 to 409 s each on 60 vCPUs (Intel Xeon).", "r²SCAN+rVV10 single point of a slab in our DFT code, 3 runs (32 to 40 atoms): 75 to 85 s each on 16 vCPUs (Intel Xeon)."]}